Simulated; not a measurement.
{"series": "Local modes of S_As–v_Ga in zinc-blende GaAs, by charge", "what_changes": "the charge", "about": "These values are gathered from the members' own records, and the series may have further members that aren't given here. A pair of members is compared in the methods that have both. The methods disagree on it if two put it in opposite orders, each by more than any stated margin, and it's otherwise too close to tell if one is within that margin. Signs are counted likewise. A percentage is null where the mean size is within the margin. Agreement between methods doesn't show that they're right.", "quantities": [{"quantity": "the harmonic wavenumber of the highest local vibrational mode of the defect's light atoms and their neighbours, in cm⁻¹", "methods_and_checks": ["Plane-wave PAW DFT in VASP, by finite displacements, in cells of 64 to 224 sites. Each method relaxes the defect itself, on one fixed lattice. A mode counts as local only outside the host's phonon bands, so a defect with none may still vibrate faster than one whose mode lies in a gap between them. Another method's value is for the mode that is highest in r²SCAN, though it may not be that method's own highest. It's r²SCAN's value times their ratio, which may be from a smaller cell or fewer k-points. A small v is a vacancy. For modes of heavier atoms, r²SCAN passed a check against 45 measured lines in semiconductors, with none in an oxide. It found no mode for one. Its harmonic values of the rest were 2.0% off on average and 9% at worst, and its changes between defects in one host were 8% off, with the right sign in 269 of the 270 that were over 3%. HSE06 was about 2% off, and PBEsol and RPBE 3 to 4% too low."], "members": [{"member": "-2", "note": "In r²SCAN it lies 5% above the host's phonon bands, but so near them that the longest longitudinal optical waves, which the cell lacks, may reach it. The light atom with the largest share is S (72%), which is nearest to Ga at 2.38 Å and Ga at 2.38 Å.", "r²SCAN": 298.0, "HSE06": 301.0, "PBEsol": 287.0, "RPBE": 293.0}, {"member": "0", "note": "In r²SCAN it lies 4% above the host's phonon bands, but so near them that the longest longitudinal optical waves, which the cell lacks, may reach it. The light atom with the largest share is S (75%), which is nearest to Ga at 2.38 Å and Ga at 2.38 Å. Its spin is undecided. A small gap between its levels may soften it.", "r²SCAN": 298.0, "HSE06": 302.0, "PBEsol": 287.0, "RPBE": 291.0}], "agreement": {"margin": 10.0, "all methods": {"on_each_member's_sign": {"agree": 2, "disagree": 0}, "on_each_pair's_order": {"agree": 0, "disagree": 0, "too_close_to_tell": 1}}, "HSE06 against r²SCAN": {"on_each_member's_sign": {"agree": 2, "disagree": 0}, "on_each_pair's_order": {"agree": 0, "disagree": 0, "too_close_to_tell": 1}, "mean_difference": 3.5, "mean_absolute_difference_as_percent_of_the_mean_size": 1.2, "mean_absolute_difference_in_changes_between_members_as_percent_of_their_mean_size": null}, "PBEsol against r²SCAN": {"on_each_member's_sign": {"agree": 2, "disagree": 0}, "on_each_pair's_order": {"agree": 0, "disagree": 0, "too_close_to_tell": 1}, "mean_difference": -11.0, "mean_absolute_difference_as_percent_of_the_mean_size": 3.7, "mean_absolute_difference_in_changes_between_members_as_percent_of_their_mean_size": null}, "RPBE against r²SCAN": {"on_each_member's_sign": {"agree": 2, "disagree": 0}, "on_each_pair's_order": {"agree": 0, "disagree": 0, "too_close_to_tell": 1}, "mean_difference": -6.0, "mean_absolute_difference_as_percent_of_the_mean_size": 2.0, "mean_absolute_difference_in_changes_between_members_as_percent_of_their_mean_size": null}}}]}